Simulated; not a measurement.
{"series": "Thermal ALD from NiCp2 and SiH3N(CH3)2", "what_changes": "the film or its face", "about": "These values are gathered from the members' own records, and the series may have further members that aren't given here. A pair of members is compared in the methods that have both. The methods disagree on it if two put it in opposite orders, each by more than any stated margin, and it's otherwise too close to tell if one is within that margin. Signs are counted likewise. A percentage is null where the mean size is within the margin. Agreement between methods doesn't show that they're right.", "quantities": [{"quantity": "the lowest temperature at which the precursor by itself goes on depositing its metal, or a carbide, nitride, oxide or phosphide of it, in K", "methods_and_checks": ["Our own mean-field simulations of thermal ALD on one face of the film, every 25 °C from 50 to 650 °C, with rate constants from plane-wave DFT: rev-vdW-DF2's structures and vibrations, and each functional's single points. Doses are 10 Pa of the precursor for 2 s and 100 Pa of each co-reactant for 10 s. optB88-vdW is close kin to rev-vdW-DF2, and RPBE has no dispersion, which can give a molecule a false barrier to landing. The model has only the film's own surface and buries free carbon only where a quantity says so, so it can miss the decomposition that ends a real window. It assumes that by-products never return, so that an uphill cycle can run, that a dose of Si or B limits itself, and that just one layer of a compound film can react in a cycle, and mixes freely. It also assumes that H and a co-reactant's own species don't crowd the precursor's, though in DFT's layers they do. Many windows rest on that, so a note gives rev-vdW-DF2's value with shared crowding where it differs. Each cycle has its own list of steps, whose choice can change a carbon-bearing precursor's growth hundreds of times, and decide whether there is any. A full layer can jam, since a step's products need their whole size in it, which can give a false lack of growth. Growth can be very sensitive to those sizes: making one residue 7% smaller cut one cycle's a hundredfold, and giving fragments that differ only in H their own sizes, in place of one, moved some onsets by over 200 K, in several functionals alike. Growth counts as the film's where it's near its composition, the precursor doesn't go on depositing with its residues, and no one foreign solid stays favoured, with over one atom a nm² of its foreign elements on the face, through all the doses (in unlimited growth, the precursor's) of the last cycle, or of most of the last ones where they swing. One usually is after some dose, so a real film may be impure. Growth doesn't count as self-limited where a longer dose of the precursor, or of a co-reactant with Al or Zn, was found to raise the deposit steeply, to several layers. All four functionals put every checked deposition from a halide, a carbonyl or RuO4 too far uphill, by about half of its enthalpy's mean size, so a lack of growth, or etching, may be false even where they agree. This model missed our pass mark against published processes (70% of each outcome right, and temperatures within 50 K, better than guessing their median and 75% in order). So did an earlier version, whose cases guided its changes. It ran at its own doses, on flat faces, and is fitted to no case, but wasn't built blind to any. Growth counted, self-limited or not, at any temperature that the paper tried, unless one foreign solid stayed favoured. The figures are rev-vdW-DF2's. Its new cases are too few for a pass. Of 6 processes that grew the metal, it grew it in 3, but all of those are just old cases with one more dose. In 6 that grew an oxide or a nitride, it grew no metal, but nothing else either. For 7 precursors, its temperatures of decomposition were a mean 219 K from the published ones (42% of the absolute temperature; +162 K with its sign), or 120 K (23%; +40 K) if their carbon can become graphite, against 85 K for guessing their median. Many of the published ones are only upper bounds, and one is disputed. On the old cases, which are no test of the changes, it grew the metal in 19 of the 24 that did (RPBE in 4, and rev-vdW-DF2 in 2 if every adsorbate crowds every other), and wrongly in 3 of the 11 that didn't. It was off by 78 K (16%; +58 K) in 18 lowest reported temperatures of growth, against 47 K for guessing, and by 267 K (50%; +255 K) in 8 of decomposition, or 126 K (24%; +37 K) with graphite, against 86 K. Temperatures outside 50 to 650 °C count as those ends, and without graphite 9 of the 15 precursors didn't decompose below 650 °C. Most of the processes that grew the metal burn the ligands of Ru, Rh or Ir, and none confirms the model's growth from a chloride, or of a silicide or an aluminide. The model also missed our pass mark on published processes for Co, Cu, Ni, Pt, W and four nitrides, with no silicide or aluminide among them. They were listed beforehand, but the model was then changed after runs on closely related cycles, and a few weren't calculated. In rev-vdW-DF2 it grew the metal in 13 of 15 that did (7 if every adsorbate crowds every other, and 4 in RPBE), though two of those were only a Cu precursor's own decomposition. The count stayed at 13 until more of nitrogen's steps were added, which made it 14, but that came after these results had been seen, so the gain is no test. It grew the metal in just 2 of 12 more that had been set aside as poorer tests. It grew a conducting nitride in 2 of 10 that did, and only from 450 °C. Of 28 that gave an oxide, another nitride or nothing, it wrongly grew the conductor in 11 (4 with that crowding), and nothing in 14. With O₂ or O₃ as the only co-reactant, all 12 processes of Co, Cu, Ni and W really gave oxides, but it gave the metal in 7. It was off by a mean 122 K (23% of the absolute temperature; +89 K with its sign) in 11 lowest reported temperatures of growth, most of all on the nitrides, against 79 K for guessing their median. In 11 temperatures of decomposition, many only bounds and none on Cu or Ni, it was off by 264 K (51%; +264 K), or 135 K (26%; +84 K) with graphite, against 66 K. Those figures count as 650 °C the 2 that didn't grow below that, and the 7 that didn't decompose (1 with graphite)."], "members": [{"member": "NiSi(010)", "note": "No temperature can be given in r²SCAN+rVV10 and RPBE. With shared crowding, 698 K. Any metal from the precursor by itself grows at this compound face's rates, though it would soon cover the face, so such growth may be false. The precursor's carbon has no sink in the model's main runs, so any that stays shuts the face, and limits the growth by assumption. A lack of deposition by the precursor alone, or a window's upper end, is therefore no sign that it's stable. In the other limit, if its carbon can also become graphite with no barrier, which may be too easy, the precursor alone first goes on depositing at 375 °C in rev-vdW-DF2. Only bare C atoms and chains become graphite, so any other fragments can jam the face, and delay that by over 100 K.", "rev-vdW-DF2": 723.0, "optB88-vdW": 723.0}, {"member": "NiSi(111)", "note": "No temperature can be given in rev-vdW-DF2, r²SCAN+rVV10, optB88-vdW and RPBE. With shared crowding, 898 K. The precursor's carbon has no sink in the model's main runs, so any that stays shuts the face, and limits the growth by assumption. A lack of deposition by the precursor alone, or a window's upper end, is therefore no sign that it's stable. In the other limit, if its carbon can also become graphite with no barrier, which may be too easy, the precursor alone first goes on depositing at 525 °C in rev-vdW-DF2. Only bare C atoms and chains become graphite, so any other fragments can jam the face, and delay that by over 100 K."}, {"member": "NiSi₂(111)", "note": "No temperature can be given in r²SCAN+rVV10 and RPBE. Any metal from the precursor by itself grows at this compound face's rates, though it would soon cover the face, so such growth may be false. The precursor's carbon has no sink in the model's main runs, so any that stays shuts the face, and limits the growth by assumption. A lack of deposition by the precursor alone, or a window's upper end, is therefore no sign that it's stable. In the other limit, if its carbon can also become graphite with no barrier, which may be too easy, the precursor alone first goes on depositing at 625 °C in rev-vdW-DF2. Only bare C atoms and chains become graphite, so any other fragments can jam the face, and delay that by over 100 K.", "rev-vdW-DF2": 923.0, "optB88-vdW": 898.0}, {"member": "δ-Ni₂Si(100)", "note": "No temperature can be given in rev-vdW-DF2, r²SCAN+rVV10, optB88-vdW and RPBE. With shared crowding, 798 K. The precursor's carbon has no sink in the model's main runs, so any that stays shuts the face, and limits the growth by assumption. A lack of deposition by the precursor alone, or a window's upper end, is therefore no sign that it's stable. In the other limit, if its carbon can also become graphite with no barrier, which may be too easy, the precursor alone first goes on depositing at 450 °C in rev-vdW-DF2. Only bare C atoms and chains become graphite, so any other fragments can jam the face, and delay that by over 100 K."}], "agreement": {"margin": 25.0, "optB88-vdW against rev-vdW-DF2": {"on_each_member's_sign": {"agree": 2, "disagree": 0}, "on_each_pair's_order": {"agree": 1, "disagree": 0}, "mean_difference": -12.5, "mean_absolute_difference_as_percent_of_the_mean_size": 1.5, "mean_absolute_difference_in_changes_between_members_as_percent_of_their_mean_size": 12.5}}}, {"quantity": "the lowest temperature at which one dose of the precursor by itself leaves a C atom a nm² in broken ligands, in K", "methods_and_checks": ["Our own mean-field simulations of thermal ALD on one face of the film, every 25 °C from 50 to 650 °C, with rate constants from plane-wave DFT: rev-vdW-DF2's structures and vibrations, and each functional's single points. Doses are 10 Pa of the precursor for 2 s and 100 Pa of each co-reactant for 10 s. optB88-vdW is close kin to rev-vdW-DF2, and RPBE has no dispersion, which can give a molecule a false barrier to landing. The model has only the film's own surface and buries free carbon only where a quantity says so, so it can miss the decomposition that ends a real window. It assumes that by-products never return, so that an uphill cycle can run, that a dose of Si or B limits itself, and that just one layer of a compound film can react in a cycle, and mixes freely. It also assumes that H and a co-reactant's own species don't crowd the precursor's, though in DFT's layers they do. Many windows rest on that, so a note gives rev-vdW-DF2's value with shared crowding where it differs. Each cycle has its own list of steps, whose choice can change a carbon-bearing precursor's growth hundreds of times, and decide whether there is any. A full layer can jam, since a step's products need their whole size in it, which can give a false lack of growth. Growth can be very sensitive to those sizes: making one residue 7% smaller cut one cycle's a hundredfold, and giving fragments that differ only in H their own sizes, in place of one, moved some onsets by over 200 K, in several functionals alike. Growth counts as the film's where it's near its composition, the precursor doesn't go on depositing with its residues, and no one foreign solid stays favoured, with over one atom a nm² of its foreign elements on the face, through all the doses (in unlimited growth, the precursor's) of the last cycle, or of most of the last ones where they swing. One usually is after some dose, so a real film may be impure. Growth doesn't count as self-limited where a longer dose of the precursor, or of a co-reactant with Al or Zn, was found to raise the deposit steeply, to several layers. All four functionals put every checked deposition from a halide, a carbonyl or RuO4 too far uphill, by about half of its enthalpy's mean size, so a lack of growth, or etching, may be false even where they agree. This model missed our pass mark against published processes (70% of each outcome right, and temperatures within 50 K, better than guessing their median and 75% in order). So did an earlier version, whose cases guided its changes. It ran at its own doses, on flat faces, and is fitted to no case, but wasn't built blind to any. Growth counted, self-limited or not, at any temperature that the paper tried, unless one foreign solid stayed favoured. The figures are rev-vdW-DF2's. Its new cases are too few for a pass. Of 6 processes that grew the metal, it grew it in 3, but all of those are just old cases with one more dose. In 6 that grew an oxide or a nitride, it grew no metal, but nothing else either. For 7 precursors, its temperatures of decomposition were a mean 219 K from the published ones (42% of the absolute temperature; +162 K with its sign), or 120 K (23%; +40 K) if their carbon can become graphite, against 85 K for guessing their median. Many of the published ones are only upper bounds, and one is disputed. On the old cases, which are no test of the changes, it grew the metal in 19 of the 24 that did (RPBE in 4, and rev-vdW-DF2 in 2 if every adsorbate crowds every other), and wrongly in 3 of the 11 that didn't. It was off by 78 K (16%; +58 K) in 18 lowest reported temperatures of growth, against 47 K for guessing, and by 267 K (50%; +255 K) in 8 of decomposition, or 126 K (24%; +37 K) with graphite, against 86 K. Temperatures outside 50 to 650 °C count as those ends, and without graphite 9 of the 15 precursors didn't decompose below 650 °C. Most of the processes that grew the metal burn the ligands of Ru, Rh or Ir, and none confirms the model's growth from a chloride, or of a silicide or an aluminide. The model also missed our pass mark on published processes for Co, Cu, Ni, Pt, W and four nitrides, with no silicide or aluminide among them. They were listed beforehand, but the model was then changed after runs on closely related cycles, and a few weren't calculated. In rev-vdW-DF2 it grew the metal in 13 of 15 that did (7 if every adsorbate crowds every other, and 4 in RPBE), though two of those were only a Cu precursor's own decomposition. The count stayed at 13 until more of nitrogen's steps were added, which made it 14, but that came after these results had been seen, so the gain is no test. It grew the metal in just 2 of 12 more that had been set aside as poorer tests. It grew a conducting nitride in 2 of 10 that did, and only from 450 °C. Of 28 that gave an oxide, another nitride or nothing, it wrongly grew the conductor in 11 (4 with that crowding), and nothing in 14. With O₂ or O₃ as the only co-reactant, all 12 processes of Co, Cu, Ni and W really gave oxides, but it gave the metal in 7. It was off by a mean 122 K (23% of the absolute temperature; +89 K with its sign) in 11 lowest reported temperatures of growth, most of all on the nitrides, against 79 K for guessing their median. In 11 temperatures of decomposition, many only bounds and none on Cu or Ni, it was off by 264 K (51%; +264 K), or 135 K (26%; +84 K) with graphite, against 66 K. Those figures count as 650 °C the 2 that didn't grow below that, and the 7 that didn't decompose (1 with graphite)."], "members": [{"member": "NiSi(010)", "note": "None up to 923 K in RPBE. Perhaps lower in rev-vdW-DF2, r²SCAN+rVV10 and optB88-vdW. Any metal from the precursor by itself grows at this compound face's rates, though it would soon cover the face, so such growth may be false. The precursor's carbon has no sink in the model's main runs, so any that stays shuts the face, and limits the growth by assumption. A lack of deposition by the precursor alone, or a window's upper end, is therefore no sign that it's stable. In the other limit, if its carbon can also become graphite with no barrier, which may be too easy, the precursor alone first goes on depositing at 375 °C in rev-vdW-DF2. Only bare C atoms and chains become graphite, so any other fragments can jam the face, and delay that by over 100 K.", "rev-vdW-DF2": 323.0, "r²SCAN+rVV10": 323.0, "optB88-vdW": 323.0}, {"member": "NiSi(111)", "note": "None up to 923 K in RPBE. Perhaps lower in rev-vdW-DF2, r²SCAN+rVV10 and optB88-vdW. The precursor's carbon has no sink in the model's main runs, so any that stays shuts the face, and limits the growth by assumption. A lack of deposition by the precursor alone, or a window's upper end, is therefore no sign that it's stable. In the other limit, if its carbon can also become graphite with no barrier, which may be too easy, the precursor alone first goes on depositing at 525 °C in rev-vdW-DF2. Only bare C atoms and chains become graphite, so any other fragments can jam the face, and delay that by over 100 K.", "rev-vdW-DF2": 323.0, "r²SCAN+rVV10": 323.0, "optB88-vdW": 323.0}, {"member": "NiSi₂(111)", "note": "None up to 923 K in RPBE. Perhaps lower in rev-vdW-DF2 and optB88-vdW. With shared crowding, 473 K. Any metal from the precursor by itself grows at this compound face's rates, though it would soon cover the face, so such growth may be false. The precursor's carbon has no sink in the model's main runs, so any that stays shuts the face, and limits the growth by assumption. A lack of deposition by the precursor alone, or a window's upper end, is therefore no sign that it's stable. In the other limit, if its carbon can also become graphite with no barrier, which may be too easy, the precursor alone first goes on depositing at 625 °C in rev-vdW-DF2. Only bare C atoms and chains become graphite, so any other fragments can jam the face, and delay that by over 100 K.", "rev-vdW-DF2": 323.0, "r²SCAN+rVV10": 348.0, "optB88-vdW": 323.0}, {"member": "δ-Ni₂Si(100)", "note": "None up to 923 K in RPBE. Perhaps lower in rev-vdW-DF2, r²SCAN+rVV10 and optB88-vdW. With shared crowding, 373 K. The precursor's carbon has no sink in the model's main runs, so any that stays shuts the face, and limits the growth by assumption. A lack of deposition by the precursor alone, or a window's upper end, is therefore no sign that it's stable. In the other limit, if its carbon can also become graphite with no barrier, which may be too easy, the precursor alone first goes on depositing at 450 °C in rev-vdW-DF2. Only bare C atoms and chains become graphite, so any other fragments can jam the face, and delay that by over 100 K.", "rev-vdW-DF2": 323.0, "r²SCAN+rVV10": 323.0, "optB88-vdW": 323.0}], "agreement": {"margin": 25.0, "all methods": {"on_each_member's_sign": {"agree": 4, "disagree": 0}, "on_each_pair's_order": {"agree": 0, "disagree": 0, "too_close_to_tell": 6}}, "r²SCAN+rVV10 against rev-vdW-DF2": {"on_each_member's_sign": {"agree": 4, "disagree": 0}, "on_each_pair's_order": {"agree": 0, "disagree": 0, "too_close_to_tell": 6}, "mean_difference": 6.25, "mean_absolute_difference_as_percent_of_the_mean_size": 1.9, "mean_absolute_difference_in_changes_between_members_as_percent_of_their_mean_size": null}, "optB88-vdW against rev-vdW-DF2": {"on_each_member's_sign": {"agree": 4, "disagree": 0}, "on_each_pair's_order": {"agree": 0, "disagree": 0, "too_close_to_tell": 6}, "mean_difference": 0.0, "mean_absolute_difference_as_percent_of_the_mean_size": 0.0, "mean_absolute_difference_in_changes_between_members_as_percent_of_their_mean_size": null}}}, {"quantity": "the lowest temperature at which the precursor by itself goes on depositing if its carbon can also become graphite with no barrier, in K", "methods_and_checks": ["Our own mean-field simulations of thermal ALD on one face of the film, every 25 °C from 50 to 650 °C, with rate constants from plane-wave DFT: rev-vdW-DF2's structures and vibrations, and each functional's single points. Doses are 10 Pa of the precursor for 2 s and 100 Pa of each co-reactant for 10 s. optB88-vdW is close kin to rev-vdW-DF2, and RPBE has no dispersion, which can give a molecule a false barrier to landing. The model has only the film's own surface and buries free carbon only where a quantity says so, so it can miss the decomposition that ends a real window. It assumes that by-products never return, so that an uphill cycle can run, that a dose of Si or B limits itself, and that just one layer of a compound film can react in a cycle, and mixes freely. It also assumes that H and a co-reactant's own species don't crowd the precursor's, though in DFT's layers they do. Many windows rest on that, so a note gives rev-vdW-DF2's value with shared crowding where it differs. Each cycle has its own list of steps, whose choice can change a carbon-bearing precursor's growth hundreds of times, and decide whether there is any. A full layer can jam, since a step's products need their whole size in it, which can give a false lack of growth. Growth can be very sensitive to those sizes: making one residue 7% smaller cut one cycle's a hundredfold, and giving fragments that differ only in H their own sizes, in place of one, moved some onsets by over 200 K, in several functionals alike. Growth counts as the film's where it's near its composition, the precursor doesn't go on depositing with its residues, and no one foreign solid stays favoured, with over one atom a nm² of its foreign elements on the face, through all the doses (in unlimited growth, the precursor's) of the last cycle, or of most of the last ones where they swing. One usually is after some dose, so a real film may be impure. Growth doesn't count as self-limited where a longer dose of the precursor, or of a co-reactant with Al or Zn, was found to raise the deposit steeply, to several layers. All four functionals put every checked deposition from a halide, a carbonyl or RuO4 too far uphill, by about half of its enthalpy's mean size, so a lack of growth, or etching, may be false even where they agree. This model missed our pass mark against published processes (70% of each outcome right, and temperatures within 50 K, better than guessing their median and 75% in order). So did an earlier version, whose cases guided its changes. It ran at its own doses, on flat faces, and is fitted to no case, but wasn't built blind to any. Growth counted, self-limited or not, at any temperature that the paper tried, unless one foreign solid stayed favoured. The figures are rev-vdW-DF2's. Its new cases are too few for a pass. Of 6 processes that grew the metal, it grew it in 3, but all of those are just old cases with one more dose. In 6 that grew an oxide or a nitride, it grew no metal, but nothing else either. For 7 precursors, its temperatures of decomposition were a mean 219 K from the published ones (42% of the absolute temperature; +162 K with its sign), or 120 K (23%; +40 K) if their carbon can become graphite, against 85 K for guessing their median. Many of the published ones are only upper bounds, and one is disputed. On the old cases, which are no test of the changes, it grew the metal in 19 of the 24 that did (RPBE in 4, and rev-vdW-DF2 in 2 if every adsorbate crowds every other), and wrongly in 3 of the 11 that didn't. It was off by 78 K (16%; +58 K) in 18 lowest reported temperatures of growth, against 47 K for guessing, and by 267 K (50%; +255 K) in 8 of decomposition, or 126 K (24%; +37 K) with graphite, against 86 K. Temperatures outside 50 to 650 °C count as those ends, and without graphite 9 of the 15 precursors didn't decompose below 650 °C. Most of the processes that grew the metal burn the ligands of Ru, Rh or Ir, and none confirms the model's growth from a chloride, or of a silicide or an aluminide. The model also missed our pass mark on published processes for Co, Cu, Ni, Pt, W and four nitrides, with no silicide or aluminide among them. They were listed beforehand, but the model was then changed after runs on closely related cycles, and a few weren't calculated. In rev-vdW-DF2 it grew the metal in 13 of 15 that did (7 if every adsorbate crowds every other, and 4 in RPBE), though two of those were only a Cu precursor's own decomposition. The count stayed at 13 until more of nitrogen's steps were added, which made it 14, but that came after these results had been seen, so the gain is no test. It grew the metal in just 2 of 12 more that had been set aside as poorer tests. It grew a conducting nitride in 2 of 10 that did, and only from 450 °C. Of 28 that gave an oxide, another nitride or nothing, it wrongly grew the conductor in 11 (4 with that crowding), and nothing in 14. With O₂ or O₃ as the only co-reactant, all 12 processes of Co, Cu, Ni and W really gave oxides, but it gave the metal in 7. It was off by a mean 122 K (23% of the absolute temperature; +89 K with its sign) in 11 lowest reported temperatures of growth, most of all on the nitrides, against 79 K for guessing their median. In 11 temperatures of decomposition, many only bounds and none on Cu or Ni, it was off by 264 K (51%; +264 K), or 135 K (26%; +84 K) with graphite, against 66 K. Those figures count as 650 °C the 2 that didn't grow below that, and the 7 that didn't decompose (1 with graphite)."], "members": [{"member": "NiSi(010)", "note": "No temperature can be given in RPBE. With shared crowding, 673 K. Any metal from the precursor by itself grows at this compound face's rates, though it would soon cover the face, so such growth may be false. The precursor's carbon has no sink in the model's main runs, so any that stays shuts the face, and limits the growth by assumption. A lack of deposition by the precursor alone, or a window's upper end, is therefore no sign that it's stable. In the other limit, if its carbon can also become graphite with no barrier, which may be too easy, the precursor alone first goes on depositing at 375 °C in rev-vdW-DF2. Only bare C atoms and chains become graphite, so any other fragments can jam the face, and delay that by over 100 K.", "rev-vdW-DF2": 648.0, "r²SCAN+rVV10": 673.0, "optB88-vdW": 673.0}, {"member": "NiSi(111)", "note": "No temperature can be given in RPBE. With shared crowding, 823 K. The precursor's carbon has no sink in the model's main runs, so any that stays shuts the face, and limits the growth by assumption. A lack of deposition by the precursor alone, or a window's upper end, is therefore no sign that it's stable. In the other limit, if its carbon can also become graphite with no barrier, which may be too easy, the precursor alone first goes on depositing at 525 °C in rev-vdW-DF2. Only bare C atoms and chains become graphite, so any other fragments can jam the face, and delay that by over 100 K.", "rev-vdW-DF2": 798.0, "r²SCAN+rVV10": 773.0, "optB88-vdW": 773.0}, {"member": "NiSi₂(111)", "note": "No temperature can be given in r²SCAN+rVV10 and RPBE. With shared crowding, none. Any metal from the precursor by itself grows at this compound face's rates, though it would soon cover the face, so such growth may be false. The precursor's carbon has no sink in the model's main runs, so any that stays shuts the face, and limits the growth by assumption. A lack of deposition by the precursor alone, or a window's upper end, is therefore no sign that it's stable. In the other limit, if its carbon can also become graphite with no barrier, which may be too easy, the precursor alone first goes on depositing at 625 °C in rev-vdW-DF2. Only bare C atoms and chains become graphite, so any other fragments can jam the face, and delay that by over 100 K.", "rev-vdW-DF2": 898.0, "optB88-vdW": 898.0}, {"member": "δ-Ni₂Si(100)", "note": "No temperature can be given in RPBE. With shared crowding, 748 K. The precursor's carbon has no sink in the model's main runs, so any that stays shuts the face, and limits the growth by assumption. A lack of deposition by the precursor alone, or a window's upper end, is therefore no sign that it's stable. In the other limit, if its carbon can also become graphite with no barrier, which may be too easy, the precursor alone first goes on depositing at 450 °C in rev-vdW-DF2. Only bare C atoms and chains become graphite, so any other fragments can jam the face, and delay that by over 100 K.", "rev-vdW-DF2": 723.0, "r²SCAN+rVV10": 748.0, "optB88-vdW": 723.0}], "agreement": {"margin": 25.0, "all methods": {"on_each_member's_sign": {"agree": 4, "disagree": 0}, "on_each_pair's_order": {"agree": 5, "disagree": 0, "too_close_to_tell": 1}}, "optB88-vdW against rev-vdW-DF2": {"on_each_member's_sign": {"agree": 4, "disagree": 0}, "on_each_pair's_order": {"agree": 6, "disagree": 0}, "mean_difference": 0.0, "mean_absolute_difference_as_percent_of_the_mean_size": 1.6, "mean_absolute_difference_in_changes_between_members_as_percent_of_their_mean_size": 18.2}, "r²SCAN+rVV10 against rev-vdW-DF2": {"on_each_member's_sign": {"agree": 3, "disagree": 0}, "on_each_pair's_order": {"agree": 2, "disagree": 0, "too_close_to_tell": 1}, "mean_difference": 8.33, "mean_absolute_difference_as_percent_of_the_mean_size": 3.5, "mean_absolute_difference_in_changes_between_members_as_percent_of_their_mean_size": 33.3}}}, {"quantity": "the width of the film's window of self-limited growth up to 400 °C, in K (25 for each temperature in it)", "methods_and_checks": ["Our own mean-field simulations of thermal ALD on one face of the film, every 25 °C from 50 to 650 °C, with rate constants from plane-wave DFT: rev-vdW-DF2's structures and vibrations, and each functional's single points. Doses are 10 Pa of the precursor for 2 s and 100 Pa of each co-reactant for 10 s. optB88-vdW is close kin to rev-vdW-DF2, and RPBE has no dispersion, which can give a molecule a false barrier to landing. The model has only the film's own surface and buries free carbon only where a quantity says so, so it can miss the decomposition that ends a real window. It assumes that by-products never return, so that an uphill cycle can run, that a dose of Si or B limits itself, and that just one layer of a compound film can react in a cycle, and mixes freely. It also assumes that H and a co-reactant's own species don't crowd the precursor's, though in DFT's layers they do. Many windows rest on that, so a note gives rev-vdW-DF2's value with shared crowding where it differs. Each cycle has its own list of steps, whose choice can change a carbon-bearing precursor's growth hundreds of times, and decide whether there is any. A full layer can jam, since a step's products need their whole size in it, which can give a false lack of growth. Growth can be very sensitive to those sizes: making one residue 7% smaller cut one cycle's a hundredfold, and giving fragments that differ only in H their own sizes, in place of one, moved some onsets by over 200 K, in several functionals alike. Growth counts as the film's where it's near its composition, the precursor doesn't go on depositing with its residues, and no one foreign solid stays favoured, with over one atom a nm² of its foreign elements on the face, through all the doses (in unlimited growth, the precursor's) of the last cycle, or of most of the last ones where they swing. One usually is after some dose, so a real film may be impure. Growth doesn't count as self-limited where a longer dose of the precursor, or of a co-reactant with Al or Zn, was found to raise the deposit steeply, to several layers. All four functionals put every checked deposition from a halide, a carbonyl or RuO4 too far uphill, by about half of its enthalpy's mean size, so a lack of growth, or etching, may be false even where they agree. This model missed our pass mark against published processes (70% of each outcome right, and temperatures within 50 K, better than guessing their median and 75% in order). So did an earlier version, whose cases guided its changes. It ran at its own doses, on flat faces, and is fitted to no case, but wasn't built blind to any. Growth counted, self-limited or not, at any temperature that the paper tried, unless one foreign solid stayed favoured. The figures are rev-vdW-DF2's. Its new cases are too few for a pass. Of 6 processes that grew the metal, it grew it in 3, but all of those are just old cases with one more dose. In 6 that grew an oxide or a nitride, it grew no metal, but nothing else either. For 7 precursors, its temperatures of decomposition were a mean 219 K from the published ones (42% of the absolute temperature; +162 K with its sign), or 120 K (23%; +40 K) if their carbon can become graphite, against 85 K for guessing their median. Many of the published ones are only upper bounds, and one is disputed. On the old cases, which are no test of the changes, it grew the metal in 19 of the 24 that did (RPBE in 4, and rev-vdW-DF2 in 2 if every adsorbate crowds every other), and wrongly in 3 of the 11 that didn't. It was off by 78 K (16%; +58 K) in 18 lowest reported temperatures of growth, against 47 K for guessing, and by 267 K (50%; +255 K) in 8 of decomposition, or 126 K (24%; +37 K) with graphite, against 86 K. Temperatures outside 50 to 650 °C count as those ends, and without graphite 9 of the 15 precursors didn't decompose below 650 °C. Most of the processes that grew the metal burn the ligands of Ru, Rh or Ir, and none confirms the model's growth from a chloride, or of a silicide or an aluminide. The model also missed our pass mark on published processes for Co, Cu, Ni, Pt, W and four nitrides, with no silicide or aluminide among them. They were listed beforehand, but the model was then changed after runs on closely related cycles, and a few weren't calculated. In rev-vdW-DF2 it grew the metal in 13 of 15 that did (7 if every adsorbate crowds every other, and 4 in RPBE), though two of those were only a Cu precursor's own decomposition. The count stayed at 13 until more of nitrogen's steps were added, which made it 14, but that came after these results had been seen, so the gain is no test. It grew the metal in just 2 of 12 more that had been set aside as poorer tests. It grew a conducting nitride in 2 of 10 that did, and only from 450 °C. Of 28 that gave an oxide, another nitride or nothing, it wrongly grew the conductor in 11 (4 with that crowding), and nothing in 14. With O₂ or O₃ as the only co-reactant, all 12 processes of Co, Cu, Ni and W really gave oxides, but it gave the metal in 7. It was off by a mean 122 K (23% of the absolute temperature; +89 K with its sign) in 11 lowest reported temperatures of growth, most of all on the nitrides, against 79 K for guessing their median. In 11 temperatures of decomposition, many only bounds and none on Cu or Ni, it was off by 264 K (51%; +264 K), or 135 K (26%; +84 K) with graphite, against 66 K. Those figures count as 650 °C the 2 that didn't grow below that, and the 7 that didn't decompose (1 with graphite)."], "members": [{"member": "NiSi(010)", "note": "Any metal from the precursor by itself grows at this compound face's rates, though it would soon cover the face, so such growth may be false. The precursor's carbon has no sink in the model's main runs, so any that stays shuts the face, and limits the growth by assumption. A lack of deposition by the precursor alone, or a window's upper end, is therefore no sign that it's stable. In the other limit, if its carbon can also become graphite with no barrier, which may be too easy, the precursor alone first goes on depositing at 375 °C in rev-vdW-DF2. Only bare C atoms and chains become graphite, so any other fragments can jam the face, and delay that by over 100 K. Growth counts as self-limited at 600 to 650 °C in rev-vdW-DF2; 475 and 625 to 650 °C in optB88-vdW, though it's unlimited at a lower temperature. Only thresholds tell the two apart, so it may still rise in step with the dose. ", "rev-vdW-DF2": 0.0, "r²SCAN+rVV10": 0.0, "optB88-vdW": 0.0, "RPBE": 0.0}, {"member": "NiSi(111)", "note": "The precursor's carbon has no sink in the model's main runs, so any that stays shuts the face, and limits the growth by assumption. A lack of deposition by the precursor alone, or a window's upper end, is therefore no sign that it's stable. In the other limit, if its carbon can also become graphite with no barrier, which may be too easy, the precursor alone first goes on depositing at 525 °C in rev-vdW-DF2. Only bare C atoms and chains become graphite, so any other fragments can jam the face, and delay that by over 100 K.", "rev-vdW-DF2": 0.0, "r²SCAN+rVV10": 0.0, "optB88-vdW": 0.0, "RPBE": 0.0}, {"member": "NiSi₂(111)", "note": "With shared crowding, 50 K. Any metal from the precursor by itself grows at this compound face's rates, though it would soon cover the face, so such growth may be false. The precursor's carbon has no sink in the model's main runs, so any that stays shuts the face, and limits the growth by assumption. A lack of deposition by the precursor alone, or a window's upper end, is therefore no sign that it's stable. In the other limit, if its carbon can also become graphite with no barrier, which may be too easy, the precursor alone first goes on depositing at 625 °C in rev-vdW-DF2. Only bare C atoms and chains become graphite, so any other fragments can jam the face, and delay that by over 100 K. At 125 °C in rev-vdW-DF2; 100 to 125 °C in r²SCAN+rVV10 the cycles don't settle, but swing, and their mean is given. Such swings need the model's uniform layer, and may not be real. In rev-vdW-DF2 at 100 °C a dose converts or removes nearly all of the main solid in the one layer within reach, so with a deeper reach it might go on.", "rev-vdW-DF2": 225.0, "optB88-vdW": 150.0, "RPBE": 0.0}, {"member": "δ-Ni₂Si(100)", "note": "The precursor's carbon has no sink in the model's main runs, so any that stays shuts the face, and limits the growth by assumption. A lack of deposition by the precursor alone, or a window's upper end, is therefore no sign that it's stable. In the other limit, if its carbon can also become graphite with no barrier, which may be too easy, the precursor alone first goes on depositing at 450 °C in rev-vdW-DF2. Only bare C atoms and chains become graphite, so any other fragments can jam the face, and delay that by over 100 K. Near or below the simulated amounts of Si*, DFT's layers rebuild the face or react, so their saturation is unsure, and a real face may go on reacting.", "rev-vdW-DF2": 0.0, "r²SCAN+rVV10": 0.0, "optB88-vdW": 0.0, "RPBE": 0.0}]}]}